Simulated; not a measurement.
{"formula": "Ba20RhRu11O48", "space_group": "Pm", "property": "magnetic ground state among collinear orders", "method": {"name": "r²SCAN", "program": "dft", "known_error": "On oxides and halides that come out as metals without a U in our tests, it told rightly whether a magnet has a net moment or is an antiferromagnet in 25 of 44, and gave moments to 32 of 38 that have no magnetic order. Its competing phases and elements may have used any of our builds. Put on one zero, their energies agreed within 0.13 meV per atom in nine of ten, but about one magnetic run in fifty ended in another state."}, "notes": ["The moments are spins alone, and a site's is that within a sphere whose radius is about 0.4 of its atom's shortest bond. That holds only a third to three quarters of a 4d or 5d ion's spin.", "A label such as Ru1 counts that element's sites, in the structure's order.", "The polarisation is averaged over about 0.1 eV.", "Without a U, r²SCAN can turn an insulating oxide or halide with moments into a metal.", "r²SCAN can give a metal moments that are too large, or that the real one lacks, and can choose the wrong order."], "caution": "Some of these results are doubtful; see the notes after them.", "values": {"magnetic_order": "ferrimagnetic", "kind_of_order_is_decided_in_this_method": false, "net_moment_μB_per_formula_unit": 3.28, "magnetisation_T": 0.03, "site_moments_μB": {"Ru1": 1.42, "Ru2": -1.42, "Ru3": -1.23, "Ru4": 0.94, "Ru5": -1.35, "Ru6": 1.25, "Ru7": 1.35, "Ru8": -0.91, "Ru9": 1.22, "Ru10": 1.31, "Ru11": -1.23, "O1": -0.05, "O2": 0.05, "O3": -0.18, "O4": 0.15, "O5": -0.05, "O7": -0.19, "O8": -0.16, "O9": -0.03, "O10": 0.04, "O11": 0.16, "O12": 0.2, "O15": 0.17, "O16": 0.21, "O17": -0.21, "O18": 0.23, "O19": 0.2, "O20": 0.22, "O21": -0.04, "O22": 0.05, "O23": -0.05, "O24": -0.04, "O25": -0.18, "O26": 0.21, "O27": -0.21, "O28": 0.23, "O29": 0.04, "O30": 0.06, "O31": -0.07, "O32": -0.07}, "spin_polarisation_at_fermi_level_percent": 40, "list_of_orders": [{"order": "the ground state's order (spins opposed in all of the Ru8–Ru9 pairs at 2.42 Å, all of the Ru1–Ru2 pairs at 5.29 Å, all of the Ru5–Ru7 pairs at 5.84 Å, all of the Ru2–Ru6 pairs at 5.87 Å and all of the Ru1–Ru3 pairs at 6.18 Å)", "energy_meV_per_magnetic_atom": -51}, {"order": "spins opposed in all of the Ru8–Ru9 pairs at 2.42 Å, all of the Ru1–Ru2 pairs at 5.29 Å, all of the Ru5–Ru7 pairs at 5.84 Å, none of the Ru2–Ru6 pairs at 5.87 Å and none of the Ru1–Ru3 pairs at 6.18 Å", "energy_meV_per_magnetic_atom": -50}, {"order": "spins opposed in all of the Ru8–Ru9 pairs at 2.42 Å, none of the Ru1–Ru2 pairs at 5.29 Å, all of the Ru5–Ru7 pairs at 5.84 Å, all of the Ru2–Ru6 pairs at 5.87 Å and none of the Ru1–Ru3 pairs at 6.18 Å", "energy_meV_per_magnetic_atom": -49}, {"order": "parallel spins", "energy_meV_per_magnetic_atom": 0}]}, "structure": {"cell": {"a": 10.908, "b": 5.891, "c": 19.787, "beta": 90.06}, "sites": [["Ba", "1a", 0, 0, 0], ["Ba", "1a", 0.0212, 0, 0.3755], ["Ba", "1a", 0.1596, 0, 0.5677], ["Ba", "1a", 0.1835, 0, 0.176], ["Ba", "1a", 0.3158, 0, 0.774], ["Ba", "1a", 0.5077, 0, 0.9922], ["Ba", "1a", 0.5182, 0, 0.6139], ["Ba", "1a", 0.6488, 0, 0.4177], ["Ba", "1a", 0.6768, 0, 0.8184], ["Ba", "1a", 0.8102, 0, 0.2137], ["Ba", "1b", 0.0911, 0.5, 0.7141], ["Ba", "1b", 0.2375, 0.5, 0.322], ["Ba", "1b", 0.2497, 0.5, 0.9194], ["Ba", "1b", 0.3884, 0.5, 0.1143], ["Ba", "1b", 0.4007, 0.5, 0.4888], ["Ba", "1b", 0.5829, 0.5, 0.274], ["Ba", "1b", 0.7287, 0.5, 0.6706], ["Ba", "1b", 0.7442, 0.5, 0.0692], ["Ba", "1b", 0.9038, 0.5, 0.4993], ["Ba", "1b", 0.8876, 0.5, 0.8742], ["Rh", "1a", 0.419, 0, 0.2991], ["Ru", "1a", 0.3219, 0, 0.4199], ["Ru", "1a", 0.5059, 0, 0.1744], ["Ru", "1a", 0.8238, 0, 0.5705], ["Ru", "1a", 0.9187, 0, 0.6869], ["Ru", "1a", 1.0091, 0, 0.8139], ["Ru", "1b", 0.0806, 0.5, 0.0696], ["Ru", "1b", 0.3971, 0.5, 0.6758], ["Ru", "1b", 0.4883, 0.5, 0.8021], ["Ru", "1b", 0.583, 0.5, 0.9176], ["Ru", "1b", 0.8958, 0.5, 0.3142], ["Ru", "1b", 0.9862, 0.5, 0.1881], ["O", "1a", 0.0934, 0, 0.7211], ["O", "1a", 0.2408, 0, 0.3263], ["O", "1a", 0.3912, 0, 0.1029], ["O", "1a", 0.4206, 0, 0.4993], ["O", "1a", 0.5955, 0, 0.2664], ["O", "1a", 0.7397, 0, 0.6636], ["O", "1a", 0.8946, 0, 0.8845], ["O", "1a", 0.9229, 0, 0.4925], ["O", "1b", 0.1615, 0.5, 0.1638], ["O", "1b", 0.3127, 0.5, 0.7694], ["O", "1b", 0.4858, 0.5, -0.0036], ["O", "1b", 0.5104, 0.5, 0.605], ["O", "1b", 0.6676, 0.5, 0.8247], ["O", "1b", 0.8133, 0.5, 0.2192], ["O", "1b", 0.9799, 0.5, 0.9925], ["O", "1b", 1.0107, 0.5, 0.3837], ["O", "2c", 0.1066, 0.2337, 0.8483], ["O", "2c", 0.1827, 0.2715, 0.0376], ["O", "2c", 0.2161, 0.2316, 0.4516], ["O", "2c", 0.2984, 0.2659, 0.643], ["O", "2c", 0.3949, 0.2314, 0.2247], ["O", "2c", 0.4399, 0.2356, 0.3753], ["O", "2c", 0.4618, 0.266, 0.8739], ["O", "2c", 0.5119, 0.2756, 0.7288], ["O", "2c", 0.6059, 0.2317, 0.1381], ["O", "2c", 0.6873, 0.2708, 0.9494], ["O", "2c", 0.7207, 0.2296, 0.5385], ["O", "2c", 0.7991, 0.2669, 0.3476], ["O", "2c", 0.8951, 0.224, 0.7604], ["O", "2c", 0.9448, 0.2344, 0.6153], ["O", "2c", 0.9609, 0.2678, 0.1165], ["O", "2c", 1.0089, 0.2744, 0.2597]], "relaxed_in": "r²SCAN", "starting_structure": "a guess, made by putting other elements into another crystal's structure, and relaxing or resizing it with learned potentials"}, "ground_state": {"method": "r²SCAN", "program": "dft", "energy_above_hull_meV_per_atom": 0}, "notes_on_the_results": {"notes": ["By their coarse meshes of k-points, the list's energies can be several meV off.", "The magnetic order is undecided, since the lowest states are too close to rank with confidence. One of them has opposed spins and no net moment, and the values are for another. Spins are opposed in all of the Ru8–Ru9 pairs at 2.51 Å and in all of the Ru3–Ru4 pairs at 2.53 Å.", "This is the lowest state found from 56 collinear starts. The list's distances and energies, per Ru, are from rougher runs with fewer k-points, on the structure relaxed from parallel spins. With the two compared states relaxed and with the full k-points, this state lies 65 meV per Ru below parallel spins. The list leaves out further states, from −49 up.", "The minority spin has a gap of 0.40 eV, with the Fermi level within 0.05 eV of its lower edge.", "The ground state leaves out spin–orbit coupling, which is strong on Ru, and can change or remove the moments, and with them the order and any gap."]}}